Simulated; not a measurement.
{"formula": "La5Ag2Zn", "space_group": "I4/mcm", "property": "magnetic ground state among collinear orders", "method": {"name": "r²SCAN", "program": "dft", "known_error": "On metals with no moment on V to Ni or in an f shell in our tests, it told rightly whether a magnet has a net moment or is an antiferromagnet in 4 of 7, gave moments to 7 of 18 that have no magnetic order, and made weak magnets' moments several times too large. Its competing phases and elements may have used any of our builds. Put on one zero, their energies agreed within 0.13 meV per atom in nine of ten, but about one magnetic run in fifty ended in another state."}, "notes": ["The moments are spins alone, and a site's is that within a sphere whose radius is about 0.4 of its atom's shortest bond.", "A label such as La2 counts that element's sites, in the structure's order.", "The polarisation is averaged over about 0.1 eV."], "caution": "Some of these results are doubtful; see the notes after them.", "structure": {"cell": {"a": 8.639, "c": 12.612}, "sites": [["La", "4c", 0, 0, 0], ["La", "16l", 0.1619, 0.6619, 0.1552], ["Ag", "8h", 0.3729, 0.8729, 0], ["Zn", "4a", 0, 0, 0.25]], "relaxed_in": "r²SCAN", "starting_structure": "a guess, made by putting other elements into a known structure and scaling its cell"}, "values": {"magnetic_order": "ferromagnetic", "kind_of_order_is_decided_in_this_method": false, "net_moment_μB_per_formula_unit": 0.57, "magnetisation_T": 0.028, "site_moments_μB": {"La2": 0.06}, "spin_polarisation_at_fermi_level_percent": 8, "list_of_orders": [{"order": "parallel spins", "energy_meV_per_magnetic_atom": 0}, {"order": "no moments", "energy_meV_per_magnetic_atom": 2.2}]}, "ground_state": {"method": "r²SCAN", "program": "dft", "energy_above_hull_meV_per_atom": 36}, "notes_on_the_results": {"notes": ["By their coarse meshes of k-points, the list's energies can be several meV off.", "The crystal's relaxation moved far from the starting structure.", "The magnetic order is undecided, since the lowest states are too close to rank with confidence. One of them has no moments, and the values are for another. DFT often gives a metal weak moments that the real one lacks, so this one's may not be real.", "No state is clearly lower than this one, of those found from seven collinear starts. The list's distances and energies, per magnetic atom, are from rougher runs with fewer k-points, on the structure relaxed from parallel spins. With the full k-points, and relaxed only where that promised a gain, the best other state lies 2.3 meV per magnetic atom higher. One rougher run, whose opposed spins are slight within the atomic spheres, ended 0.7 meV per magnetic atom below parallel spins, and isn't counted among the other states. The atoms that count as magnetic here are 4/5 of the La."]}}